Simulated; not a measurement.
{"series": "Wet etching by HF₂⁻, with 1 further water molecule: Si(OH)₃ bound to another Si through O", "what_changes": "the group that leaves", "about": "These values are gathered from the members' own records, and the series may have further members that aren't given here. A pair of members is compared in the methods that have both. The methods disagree on it if two put it in opposite orders, each by more than any stated margin, and it's otherwise too close to tell if one is within that margin. Signs are counted likewise. A percentage is null where the mean size is within the margin. Agreement between methods doesn't show that they're right.", "quantities": [{"quantity": "the free-energy barrier at 25 °C, in kJ/mol, as the largest rise from the separate reactants, their complex or an intermediate", "methods_and_checks": ["Each cluster is a free molecule, whose name gives the bond that breaks after a dash, or as atoms 1 and 2 of its SMILES, and one step's rate isn't a film's etch rate. The functionals' values are def2-TZVPD single points by PySCF 2.15.1, in SMD water unless another continuum is named, on B3LYP-D4's structures, which a learned potential proposed, and with B3LYP-D4's vibrations. Any CCSD(T) is Psi4 1.11's DLPNO, with MP2's correction to the basis limit and ωB97M-V's solvation. The separate reactants are the cluster alone, and the etchant with its waters, each at 1 mol/L but for water, which is pure. Every method's barrier is along the path whose top is the lowest found by ωB97M-V, though it may start from a minimum beside that path, and every method's highest free energy is on that same path, which needn't be the lowest by the other methods. These calculations missed their check against measurements. ωB97M-V's barriers are 13 kJ/mol (17%) off on average for molecules in water, and order 49 of 53 clearly different pairs rightly, but its differences are about as far off as the measured ones are large. Against films' etch rates it's 27 kJ/mol (30%) off for Si, Ge and their compounds, and 44 (54%) too low for metals' oxides. It orders only 24 of 35 clear pairs of films rightly, and wrongly makes nitride faster than silica in dilute HF, and Ge slower than Si in H₂O₂.", "The continuum alone hydrates a small ion too weakly, so with few waters the separate reactants lie too high, by tens of kJ/mol where there are none, and the levels above them are too low. The barrier can still be much higher, with so little water to carry a proton or hydrate the group that leaves."], "members": [{"member": "Si(OH)₃–OSiH₃", "note": "Associative.", "ωB97M-V": 38.4, "PBE0-D3(BJ)": 44.3, "r²SCAN-D4": 37.5, "LC-ωPBE-D3(BJ)": 46.6, "CCSD(T)": 41.0, "ωB97M-V in C-PCM": 41.2}, {"member": "Si(OH)₃–OSi(OH)₃", "note": "Associative.", "ωB97M-V": 37.1, "PBE0-D3(BJ)": 44.6, "r²SCAN-D4": 42.6, "LC-ωPBE-D3(BJ)": 39.3, "CCSD(T)": 37.0, "ωB97M-V in C-PCM": 38.4}], "agreement": {"margin": 4.0, "all methods": {"on_each_member's_sign": {"agree": 2, "disagree": 0}, "on_each_pair's_order": {"agree": 0, "disagree": 1}}, "PBE0-D3(BJ) against ωB97M-V": {"on_each_member's_sign": {"agree": 2, "disagree": 0}, "on_each_pair's_order": {"agree": 0, "disagree": 0, "too_close_to_tell": 1}, "mean_difference": 6.7, "mean_absolute_difference_as_percent_of_the_mean_size": 17.7, "mean_absolute_difference_in_changes_between_members_as_percent_of_their_mean_size": null}, "r²SCAN-D4 against ωB97M-V": {"on_each_member's_sign": {"agree": 2, "disagree": 0}, "on_each_pair's_order": {"agree": 0, "disagree": 0, "too_close_to_tell": 1}, "mean_difference": 2.3, "mean_absolute_difference_as_percent_of_the_mean_size": 8.5, "mean_absolute_difference_in_changes_between_members_as_percent_of_their_mean_size": null}, "LC-ωPBE-D3(BJ) against ωB97M-V": {"on_each_member's_sign": {"agree": 2, "disagree": 0}, "on_each_pair's_order": {"agree": 0, "disagree": 0, "too_close_to_tell": 1}, "mean_difference": 5.2, "mean_absolute_difference_as_percent_of_the_mean_size": 13.8, "mean_absolute_difference_in_changes_between_members_as_percent_of_their_mean_size": null}, "CCSD(T) against ωB97M-V": {"on_each_member's_sign": {"agree": 2, "disagree": 0}, "on_each_pair's_order": {"agree": 0, "disagree": 0, "too_close_to_tell": 1}, "mean_difference": 1.25, "mean_absolute_difference_as_percent_of_the_mean_size": 3.6, "mean_absolute_difference_in_changes_between_members_as_percent_of_their_mean_size": null}, "ωB97M-V in C-PCM against ωB97M-V": {"on_each_member's_sign": {"agree": 2, "disagree": 0}, "on_each_pair's_order": {"agree": 0, "disagree": 0, "too_close_to_tell": 1}, "mean_difference": 2.05, "mean_absolute_difference_as_percent_of_the_mean_size": 5.4, "mean_absolute_difference_in_changes_between_members_as_percent_of_their_mean_size": null}}}, {"quantity": "the path's highest free energy above the separate reactants at 25 °C, in kJ/mol", "methods_and_checks": ["Each cluster is a free molecule, whose name gives the bond that breaks after a dash, or as atoms 1 and 2 of its SMILES, and one step's rate isn't a film's etch rate. The functionals' values are def2-TZVPD single points by PySCF 2.15.1, in SMD water unless another continuum is named, on B3LYP-D4's structures, which a learned potential proposed, and with B3LYP-D4's vibrations. Any CCSD(T) is Psi4 1.11's DLPNO, with MP2's correction to the basis limit and ωB97M-V's solvation. The separate reactants are the cluster alone, and the etchant with its waters, each at 1 mol/L but for water, which is pure. Every method's barrier is along the path whose top is the lowest found by ωB97M-V, though it may start from a minimum beside that path, and every method's highest free energy is on that same path, which needn't be the lowest by the other methods. These calculations missed their check against measurements. ωB97M-V's barriers are 13 kJ/mol (17%) off on average for molecules in water, and order 49 of 53 clearly different pairs rightly, but its differences are about as far off as the measured ones are large. Against films' etch rates it's 27 kJ/mol (30%) off for Si, Ge and their compounds, and 44 (54%) too low for metals' oxides. It orders only 24 of 35 clear pairs of films rightly, and wrongly makes nitride faster than silica in dilute HF, and Ge slower than Si in H₂O₂.", "The continuum alone hydrates a small ion too weakly, so with few waters the separate reactants lie too high, by tens of kJ/mol where there are none, and the levels above them are too low. The barrier can still be much higher, with so little water to carry a proton or hydrate the group that leaves."], "members": [{"member": "Si(OH)₃–OSiH₃", "ωB97M-V": 38.4, "PBE0-D3(BJ)": 44.3, "r²SCAN-D4": 35.3, "LC-ωPBE-D3(BJ)": 46.6, "CCSD(T)": 41.0, "ωB97M-V in C-PCM": 41.2}, {"member": "Si(OH)₃–OSi(OH)₃", "ωB97M-V": 27.7, "PBE0-D3(BJ)": 30.7, "r²SCAN-D4": 23.2, "LC-ωPBE-D3(BJ)": 36.5, "CCSD(T)": 30.2, "ωB97M-V in C-PCM": 27.5}], "agreement": {"margin": 4.0, "all methods": {"on_each_member's_sign": {"agree": 2, "disagree": 0}, "on_each_pair's_order": {"agree": 1, "disagree": 0}}, "PBE0-D3(BJ) against ωB97M-V": {"on_each_member's_sign": {"agree": 2, "disagree": 0}, "on_each_pair's_order": {"agree": 1, "disagree": 0}, "mean_difference": 4.45, "mean_absolute_difference_as_percent_of_the_mean_size": 13.5, "mean_absolute_difference_in_changes_between_members_as_percent_of_their_mean_size": 27.1}, "r²SCAN-D4 against ωB97M-V": {"on_each_member's_sign": {"agree": 2, "disagree": 0}, "on_each_pair's_order": {"agree": 1, "disagree": 0}, "mean_difference": -3.8, "mean_absolute_difference_as_percent_of_the_mean_size": 11.5, "mean_absolute_difference_in_changes_between_members_as_percent_of_their_mean_size": 13.1}, "LC-ωPBE-D3(BJ) against ωB97M-V": {"on_each_member's_sign": {"agree": 2, "disagree": 0}, "on_each_pair's_order": {"agree": 1, "disagree": 0}, "mean_difference": 8.5, "mean_absolute_difference_as_percent_of_the_mean_size": 25.7, "mean_absolute_difference_in_changes_between_members_as_percent_of_their_mean_size": 5.6}, "CCSD(T) against ωB97M-V": {"on_each_member's_sign": {"agree": 2, "disagree": 0}, "on_each_pair's_order": {"agree": 1, "disagree": 0}, "mean_difference": 2.55, "mean_absolute_difference_as_percent_of_the_mean_size": 7.7, "mean_absolute_difference_in_changes_between_members_as_percent_of_their_mean_size": 0.9}, "ωB97M-V in C-PCM against ωB97M-V": {"on_each_member's_sign": {"agree": 2, "disagree": 0}, "on_each_pair's_order": {"agree": 1, "disagree": 0}, "mean_difference": 1.3, "mean_absolute_difference_as_percent_of_the_mean_size": 4.5, "mean_absolute_difference_in_changes_between_members_as_percent_of_their_mean_size": 28.0}}}]}